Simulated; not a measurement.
{"film": "amorphous In–Ga–Zn oxide (In:Ga:Zn = 1:3:6)", "defect": "one added O", "method": "Plane-wave PAW DFT in our DFT code, at the one k-point (¼, ¼, ¼) and at the film's own fixed lattice. r²SCAN found the structures, with the middle of a smooth cutoff at 330 eV in the searches and then at 540 eV. HSE06, DD-PBE0 and HISS are single points at those structures, at 510 eV. DD-PBE0 has 1/ε∞ = 0.288 of exact exchange, by the film's calculated ε∞, and HISS is a double range-separated hybrid. An even number of electrons was relaxed without spin, and then tested for a lower magnetic state in r²SCAN, but in the hybrids only at a peroxide's saddles with a narrow gap. \"HSE06, relaxed\" is no single point, but has each structure converged again in HSE06. At each charge DFT relaxed starting structures about the site. Where a first round of those gave a form of the wanted sort, with an even number of electrons, a learned potential proposed more. The lowest form of that sort was taken, which needn't be the lowest in the cell. Where hops were searched, it then settled, step by step, into any lower minimum that it reaches with its charge kept, either over less than 0.2 eV or, if that minimum is no hop away, by a way no higher than its lowest hop. The film wasn't annealed about it. At −2 the added O is an oxide ion like the rest, and is taken to be the one that is left over when all O are matched to the perfect film's sites by the least movement. At 0 two O are bonded, as a peroxide. The first starts lay within about 3.5 Å of the chosen O, and were followed wherever they relaxed to. The charge −1, which has one hole within 4.2 Å of the added O, was searched from their forms. A single hole counts as trapped if two atoms have at least 0.45 of its spin in r²SCAN, by Hirshfeld's moments. r²SCAN tends to spread a hole, and to distort the film too little about it. It may find none where a hybrid would, and the hybrids' single points may bind one too weakly. That, or a missed form, would make the correlation energy U too low. So a hole was also relaxed in HSE06 directly, with the metals pushed back from one O near the defect, and the spin set there. It began from r²SCAN's lowest minimum, or from the form with no hole, and r²SCAN's starts may include its result. In \"HSE06, relaxed\", levels and comparisons between sites take the lower of the two forms, unless that hole went over 4.2 Å away. Where it's over 0.1 eV the lower, those comparisons leave out the other methods' values that involve this charge, as a film's means always do. They leave out those values in every method where HSE06's hole didn't stay at the defect, and r²SCAN's lies over 0.2 eV above one that spread or went elsewhere. A hop moves the defect by over 1.5 Å, or changes which anions are bonded to each other. It keeps its charge all the way, and in r²SCAN has a barrier back of at least 0.15 eV. Ways on which the charge leaves for a band weren't aimed at, and don't count. An oxide ion often moves by pushing on the next, so any O within 3 Å of it may make that move. But where the spare's own place moves no more than 1.5 Å, it's called a rearrangement, and isn't ranked among the ion's hops. A peroxide's paths were searched without spin, so a lower one on which its two holes part would be missed. A hop's barrier is r²SCAN's highest saddle over the start, with no zero-point energy or correction for images. Where it has several, those within 0.1 eV of that one were tested too, and some lower ones, as where its prefactor is large. So was every saddle at which a peroxide's bond is over 1.6 Å long, or shared with a third O, as the hybrids raise those. Its rate adds the waiting time over any of them that lengthens the wait by a quarter or more in some method. An untested one may still be the slowest. A rate is along that one way, and counts no time in any minimum but the start. A hop's end may fall further. A single hop may be undone, so these aren't the activation energies of diffusion. Rates are from harmonic transition-state theory with quantum modes and no thermal expansion, times Skodje and Truhlar's tunnelling factor for a parabolic barrier. A prefactor is one saddle's rate divided by exp(−barrier/kT), so it includes the zero-point energy, which the barrier leaves out. Every method's rate has r²SCAN's prefactor, in which any other mode within 15 cm⁻¹ of zero counts as 15. A hop is a site's lowest of its sort in r²SCAN, even where the defect would sooner ionise. A site has no value where none of that sort was converged, and may have none where its search suggests a lower one, so those that have one needn't be typical. Nor has it one in a method in which the hop is shallow, with a filled level at its start or a counted saddle over the conduction edge or within 0.3 eV of it. Of a site's hops that end with the same sort of bonds among anions, only the lowest counts, and none does where a lower way was left unjoined. Two sites that lead to one form and hop count once. Each quantity is over the sites that have it in all the methods shown, if there are at least four, and a method that lacks over a fifth of its sites isn't shown. Any groups are by the metals about the defect's anion at the start.", "film's_making": "The film is modelled by 8 cubic, periodic and stoichiometric cells of 154 atoms, with no surface and no hydrogen of their own. A learned potential cooled each from a melt, at 10 K/ps from 1,900 to 700 K, at no pressure. r²SCAN relaxed the cells to zero pressure, though a cube keeps a shear stress of about 1 GPa, and aged them: it put a vacancy (neutral, and +2) or a proton at each O, or a hydride beside each metal atom, relaxed, undid that and relaxed again, and kept any form that was over 0.04 eV lower with no O–O or metal–metal bond. A wider search can still find lower ones. A sputtered or ALD film isn't made so, and its structure may differ.", "known_errors": {"hops": "At 14 sites of seven such defects in two compositions, r²SCAN's search was repeated with about twice the starts and paths. Two, of F and Cl in an O's place, found lower starts and hadn't ended. Of the others' 14 lowest barriers, eight stayed within 0.05 eV, and six fell, by 3 to 23%, so a lower hop is often missed. Converged again in cells four times as large, in r²SCAN at the lower cutoff, 13 barriers moved by 0.06 eV (root mean square; 4% of their mean), and one of them by about 20%. Another, which moves 26 atoms, didn't converge there. At the same structures, 94 r²SCAN barriers, none of them O₂'s, differed in VASP by 0.05 eV (root mean square; 4% of their mean), and the oxide ion's by 9%. Against the RPA at the same structures, 131 barriers of F, Cl, N₂ and the oxide ion differed by 8% in r²SCAN, 4% in HSE06, 5% in DD-PBE0 and 14% in HISS (root mean squares, over their mean of 1.3 eV). But 31 of a peroxide were on average 5% under the RPA's in r²SCAN, and 28% over it in HSE06, 33% in DD-PBE0 and 55% in HISS. These defects' prefactors weren't tested, and nor was the harmonic approximation."}, "lab_check": {"hops": "We know of no measured barrier or rate that is surely this defect's, so these values are unchecked."}, "density_g/cm³": 5.44, "sites": "16 in 8 cells, each an O that was chosen at random, apart from its cell's others", "of_which_are_in_a_lower_form_of_their_cell,_to_which_the_defect_led,_and_needn't_be_typical": 1, "sites_at_which_a_hop_was_found,_by_charge": {"−2": 16, "0": 16}, "the barrier of the lowest hop found at charge −2 (the spare oxide ion moves on), in eV": {"sites": 16, "mean": {"r²SCAN": 0.79, "HSE06": 0.85, "DD-PBE0": 0.87, "HISS": 0.93, "HSE06, relaxed": 0.85}, "standard_deviation": {"r²SCAN": 0.31, "HSE06": 0.32, "DD-PBE0": 0.33, "HISS": 0.37, "HSE06, relaxed": 0.32}, "least": {"r²SCAN": 0.33, "HSE06": 0.33, "DD-PBE0": 0.31, "HISS": 0.26, "HSE06, relaxed": 0.33}, "most": {"r²SCAN": 1.34, "HSE06": 1.35, "DD-PBE0": 1.34, "HISS": 1.44, "HSE06, relaxed": 1.36}, "HSE06's_mean_by_the_metals": {"GaZn3": "0.61 at 4 sites", "InGa2": "1.26 at 3 sites"}, "note": "At 1 of them, in some method and with electrons at the conduction edge, the defect may sooner change its charge."}, "log10 of the rate per second of the lowest hop found at charge −2 (the spare oxide ion moves on), at 100 °C": {"sites": 16, "mean": {"r²SCAN": 2.4, "HSE06": 1.6, "DD-PBE0": 1.4, "HISS": 0.5, "HSE06, relaxed": 1.6}, "standard_deviation": {"r²SCAN": 3.6, "HSE06": 3.7, "DD-PBE0": 3.7, "HISS": 4.2, "HSE06, relaxed": 3.7}}, "log10 of the rate per second of the lowest hop found at charge −2 (the spare oxide ion moves on), at 250 °C": {"sites": 16, "mean": {"r²SCAN": 5.4, "HSE06": 4.9, "DD-PBE0": 4.7, "HISS": 4.1, "HSE06, relaxed": 4.8}, "standard_deviation": {"r²SCAN": 2.4, "HSE06": 2.5, "DD-PBE0": 2.5, "HISS": 2.8, "HSE06, relaxed": 2.5}}, "log10 of the rate per second of the lowest hop found at charge −2 (the spare oxide ion moves on), at 400 °C": {"sites": 16, "mean": {"r²SCAN": 7.1, "HSE06": 6.7, "DD-PBE0": 6.5, "HISS": 6.1, "HSE06, relaxed": 6.7}, "standard_deviation": {"r²SCAN": 1.8, "HSE06": 1.8, "DD-PBE0": 1.8, "HISS": 2.0, "HSE06, relaxed": 1.8}}, "the barrier of the lowest hop found at charge 0 (the O–O bond passes to another pair of O), in eV": {"sites": 16, "mean": {"r²SCAN": 1.01, "HSE06": 1.44, "DD-PBE0": 1.54, "HISS": 1.8, "HSE06, relaxed": 1.43}, "standard_deviation": {"r²SCAN": 0.3, "HSE06": 0.32, "DD-PBE0": 0.33, "HISS": 0.37, "HSE06, relaxed": 0.32}, "least": {"r²SCAN": 0.38, "HSE06": 0.77, "DD-PBE0": 0.86, "HISS": 1.08, "HSE06, relaxed": 0.76}, "most": {"r²SCAN": 1.76, "HSE06": 2.26, "DD-PBE0": 2.38, "HISS": 2.71, "HSE06, relaxed": 2.25}, "note": "At 16 of them, in some method and with electrons at the conduction edge, the defect may sooner change its charge."}, "log10 of the rate per second of the lowest hop found at charge 0 (the O–O bond passes to another pair of O), at 100 °C": {"sites": 16, "mean": {"r²SCAN": -0.5, "HSE06": -6.3, "DD-PBE0": -7.6, "HISS": -11.2, "HSE06, relaxed": -6.2}, "standard_deviation": {"r²SCAN": 3.9, "HSE06": 4.3, "DD-PBE0": 4.4, "HISS": 4.9, "HSE06, relaxed": 4.3}}, "log10 of the rate per second of the lowest hop found at charge 0 (the O–O bond passes to another pair of O), at 250 °C": {"sites": 16, "mean": {"r²SCAN": 3.3, "HSE06": -0.8, "DD-PBE0": -1.7, "HISS": -4.3, "HSE06, relaxed": -0.7}, "standard_deviation": {"r²SCAN": 2.8, "HSE06": 3.1, "DD-PBE0": 3.1, "HISS": 3.5, "HSE06, relaxed": 3.1}}, "log10 of the rate per second of the lowest hop found at charge 0 (the O–O bond passes to another pair of O), at 400 °C": {"sites": 16, "mean": {"r²SCAN": 5.5, "HSE06": 2.2, "DD-PBE0": 1.5, "HISS": -0.4, "HSE06, relaxed": 2.3}, "standard_deviation": {"r²SCAN": 2.2, "HSE06": 2.4, "DD-PBE0": 2.4, "HISS": 2.7, "HSE06, relaxed": 2.4}}}